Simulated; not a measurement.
{"series": "Adsorption of aniline on monoclinic HfO₂(001), beyond DFT", "what_changes": "how the surface is ended", "about": "These values are gathered from the members' own records, and the series may have further members that aren't given here. A pair of members is compared in the methods that have both. The methods disagree on it if two put it in opposite orders, each by more than any stated margin, and it's otherwise too close to tell if one is within that margin. Signs are counted likewise. A percentage is null where the mean size is within the margin. Agreement between methods doesn't show that they're right.", "quantities": [{"quantity": "adsorption energy, in eV", "methods_and_checks": ["Plane-wave PAW DFT, with one adsorbate in a periodic slab's cell. A learned potential proposed the poses, r²SCAN+rVV10 relaxed the best, and the other functionals took its lowest structure, which they relaxed again on metals and left as it was elsewhere, so another form may be lower in them. Each value is for the lowest structure found in which the adsorbate stays whole, counted from the clean slab and the free adsorbate, and is negative for binding. A member that reacted in every start, or in effect in its lowest structure, is missing. Reactions weren't searched for and no barrier was calculated, so a member with no remark on a lower product may be only metastable too. Members can also differ in their cell, as each one's coverage shows, and unlike surfaces in their slab's thickness and in how fully they're ended. The methods beyond DFT are single points on r²SCAN+rVV10's structures. The RPA takes the whole slab and PBEsol's orbitals, and rSE adds renormalised single excitations. A CCSD(T)-corrected value is RPA+rSE's on the slab, or failing that r²SCAN+rVV10's, plus CCSD(T)'s difference from it on a capped cluster."], "members": [{"member": "bare monoclinic HfO₂(001)", "note": "0.9 per nm²; N bonded to the surface's Hf at 2.37 Å, hydrogen-bonded; counted from a metastable form of the clean slab; in RPA+rSE its class is unchecked against measurements", "RPA+rSE": -1.69, "RPA": -1.56, "r²SCAN+rVV10": -1.66, "rev-vdW-DF2": -1.43, "RPBE-D3": -1.34, "HSE06-D3": -1.73, "ωB97M-V": -1.75}, {"member": "fluorinated monoclinic HfO₂(001), with 7.6 bridging F per nm²", "note": "0.9 per nm²; N bonded to the surface's Hf at 2.38 Å, hydrogen-bonded; counted from a metastable form of the clean slab; in r²SCAN+rVV10 its class is unchecked against measurements; in RPA+rSE its class is unchecked against measurements", "RPA+rSE": -1.63, "RPA": -1.53, "r²SCAN+rVV10": -1.63, "rev-vdW-DF2": -1.4, "RPBE-D3": -1.38, "HSE06-D3": -1.67, "ωB97M-V": -1.72}, {"member": "aminated monoclinic HfO₂(001), with 3.8 bridging NH₂ and 3.8 bridging OH per nm²", "note": "0.9 per nm²; N bonded to the surface's Hf at 2.56 Å, hydrogen-bonded; counted from a metastable form of the clean slab; in r²SCAN+rVV10 its class is unchecked against measurements; in RPA+rSE its class is unchecked against measurements", "RPA+rSE": -1.02, "RPA": -0.87, "r²SCAN+rVV10": -1.02, "rev-vdW-DF2": -0.82, "RPBE-D3": -0.88, "HSE06-D3": -1.1, "ωB97M-V": -1.11}, {"member": "hydroxylated monoclinic HfO₂(001), with 7.6 bridging OH per nm²", "note": "0.9 per nm²; N bonded to the surface's Hf at 2.43 Å, hydrogen-bonded; in r²SCAN+rVV10 its class is unchecked against measurements; in RPA+rSE its class is unchecked against measurements", "RPA+rSE": -1.31, "RPA": -1.16, "r²SCAN+rVV10": -1.29, "rev-vdW-DF2": -1.11, "RPBE-D3": -1.1, "HSE06-D3": -1.35, "ωB97M-V": -1.35}], "agreement": {"margin": 0.05, "all methods": {"on_each_member's_sign": {"agree": 4, "disagree": 0}, "on_each_pair's_order": {"agree": 5, "disagree": 0, "too_close_to_tell": 1}}, "RPA against RPA+rSE": {"on_each_member's_sign": {"agree": 4, "disagree": 0}, "on_each_pair's_order": {"agree": 5, "disagree": 0, "too_close_to_tell": 1}, "mean_difference": 0.132, "mean_absolute_difference_as_percent_of_the_mean_size": 9.4, "mean_absolute_difference_in_changes_between_members_as_percent_of_their_mean_size": 7.3}, "r²SCAN+rVV10 against RPA+rSE": {"on_each_member's_sign": {"agree": 4, "disagree": 0}, "on_each_pair's_order": {"agree": 5, "disagree": 0, "too_close_to_tell": 1}, "mean_difference": 0.0125, "mean_absolute_difference_as_percent_of_the_mean_size": 0.9, "mean_absolute_difference_in_changes_between_members_as_percent_of_their_mean_size": 4.7}, "rev-vdW-DF2 against RPA+rSE": {"on_each_member's_sign": {"agree": 4, "disagree": 0}, "on_each_pair's_order": {"agree": 5, "disagree": 0, "too_close_to_tell": 1}, "mean_difference": 0.223, "mean_absolute_difference_as_percent_of_the_mean_size": 15.8, "mean_absolute_difference_in_changes_between_members_as_percent_of_their_mean_size": 9.0}, "RPBE-D3 against RPA+rSE": {"on_each_member's_sign": {"agree": 4, "disagree": 0}, "on_each_pair's_order": {"agree": 5, "disagree": 0, "too_close_to_tell": 1}, "mean_difference": 0.237, "mean_absolute_difference_as_percent_of_the_mean_size": 16.8, "mean_absolute_difference_in_changes_between_members_as_percent_of_their_mean_size": 28.8}, "HSE06-D3 against RPA+rSE": {"on_each_member's_sign": {"agree": 4, "disagree": 0}, "on_each_pair's_order": {"agree": 6, "disagree": 0}, "mean_difference": -0.05, "mean_absolute_difference_as_percent_of_the_mean_size": 3.5, "mean_absolute_difference_in_changes_between_members_as_percent_of_their_mean_size": 5.2}, "ωB97M-V against RPA+rSE": {"on_each_member's_sign": {"agree": 4, "disagree": 0}, "on_each_pair's_order": {"agree": 5, "disagree": 0, "too_close_to_tell": 1}, "mean_difference": -0.07, "mean_absolute_difference_as_percent_of_the_mean_size": 5.0, "mean_absolute_difference_in_changes_between_members_as_percent_of_their_mean_size": 7.7}}}]}